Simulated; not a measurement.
{"material": "P6₃/mmc Zn(0001) on Fmmm Cs₂P₃(111)", "family": "metals on semiconductors and insulators", "design": {"substrate": "Cs2P3", "film": "Zn", "fit": 1}, "method": "One abrupt interface between two stoichiometric slabs in vacuum, at 0 K, with the film strained to the substrate. Indices are on the axes of each space group's standard setting. Each crystal was relaxed beforehand in r²SCAN+rVV10 in VASP. The learned potential PET-MAD ranked its faces and endings, and with D3 chose the arrangement, and but for magnetic metals and some other magnets set the film's thinning and inner displacements and each slab's far face, which DFT holds as they are. r²SCAN+rVV10 in our DFT code (PAW, 480 eV, dipole correction) relaxed up to 6 Å on each side of the interface, and the same atoms of each slab alone, for up to three pairs of endings. The values are those of the pair with the highest work of separation less the cost of its two cuts, which is the potential's less what the bare slabs gain in DFT. Band edges are those of the unstrained bulk crystals in HSE06, plus any spin–orbit shift from r²SCAN in VASP, lined up by the atoms' potentials in each slab's middle, and followed to the interface along any field there.", "check_against_measurements": {"summary": "The barriers were compared with published measurements on 249 pairs, whatever face was measured and with a pair's two barriers related by its measured gap, and were 0.45 eV off for electrons and 0.53 for holes (root mean square), with the largest misses on wide gaps. Their differences between two substrates under one metal beat predicting none, though for electrons only narrowly without the gaps of over 5 eV, but those between two metals on one substrate didn't: they were 0.44 eV off against 0.38, though 70% of those measured at 0.2 eV or more had the right sign. The works were compared with those of 62 pairs, mostly from liquid drops on ceramics or glass and then raised by 28% (the median by which the solid metals' calculated surface energies exceed their liquids' measured surface tensions), and were 0.76 J/m² too high on average, most of all on nitrides, SiC and diamond, and their differences were worse than predicting none (1.04 against 0.54 J/m²). The dipole is unchecked. Where two metals' barriers were calculated to differ by 0.65 eV or more, the measured difference was typically a third of that, so a ranking of metals is the calculation's, and may not hold in real contacts. The 25 electron barriers that were calculated at 0.6 eV or less, with 1.5 eV or more for holes, were 0.5 eV too low on average. About a fifth of the library was added after this comparison: most of its magnets, ordered alloys and semimetals, every crystal of over 24 atoms, and those with Pr, Nd or a noble gas. Eleven electron barriers with those metals, seven of them Cr's, were then 0.77 eV off, or 0.43 without Cr on BN, which was 2.2 eV too low. Three more were stopped unfinished.", "properties": {"electron barrier": {"bar": "missed, with an error in a change of substrate of 0.63 eV, against a bar of 0.40 and 1.31 for predicting no change", "least_change_taken_as_resolved": "0.65 eV"}, "hole barrier": {"bar": "missed, with an error in a change of substrate of 0.80 eV, against a bar of 0.40 and 1.71 for predicting no change", "least_change_taken_as_resolved": "0.8 eV"}}, "failed": {"a barrier's change between two metals on one substrate": "an error of 0.44 eV, against a bar of 0.40 and 0.38 for predicting no change", "work of separation": "an error in a change of 1.04 J/m², against a bar of 0.45 and 0.54 for predicting no change"}}, "warnings": ["Nothing tests how far the two crystals would react in time, or whether this interface could be grown. Other faces, endings or oxygen contents can give very different values."], "caution": "Some of these results are doubtful; see the notes after them.", "substrate": {"formula": "Cs2P3", "space_group": "Fmmm", "lattice_lengths_A": [9.42, 9.976, 14.971], "face": "(111)", "cells_in_the_ending": 1, "outer_planes_before_relaxing": "Cs₂P, P₂ at 1.0 Å, P₂ at 2.6 Å", "on_the_relaxed_bare_face": "each element's outermost atom lies at a depth of 0.0 Å for Cs and 0.0 Å for P", "hse06_gap_eV": 1.39, "r2scan_rvv10_gap_without_spin_orbit_coupling_eV": 1.02, "spin_orbit_coupling_included": true, "bare_ionisation_energy_eV": 2.68, "bare_electron_affinity_eV": 1.29}, "film": {"formula": "Zn", "space_group": "P6_3/mmc", "lattice_lengths_A": [2.628, 2.628, 4.727], "face": "(0001)", "cells_in_the_ending": 1, "outer_planes_before_relaxing": "Zn, Zn at 2.4 Å", "note": "The lattice lengths are the unstrained crystal's, and the bare levels the strained film's.", "bare_work_function_eV": 4.19}, "fit": "19 cells of Zn(0001) on 2 of Cs₂P₃(111), with [4-510] along [1-10], in 112.9 Å² and 175 atoms; the film is strained by +3.2% and −3.7% in the plane and +1.0% along its normal", "values": {"electron_barrier_eV": 1.09, "hole_barrier_eV": 0.3, "work_of_separation_J_per_m2": 0.49, "shortest_distance_across_A": 2.46, "interface_dipole_eV": 1.81}, "standard_errors": {}, "definitions": {"electron_barrier_eV": "The substrate's conduction edge less the Fermi level.", "hole_barrier_eV": "The Fermi level less the substrate's valence edge.", "work_of_separation_J_per_m2": "The energy to part the interface into two relaxed slabs, with the film still strained.", "shortest_distance_across_A": "The shortest distance between an atom of the substrate and one of the film.", "interface_dipole_eV": "How far joining raises the film's levels against the substrate's, from where a common vacuum level puts them."}, "search": ["the learned potential PET-MAD, with D3's dispersion, relaxed 32 placings, and has a work of separation of 0.60 J/m² for this one", "Cs₂P₃ ends, before relaxing and in one cell of its face, in Cs₂P, P₂ at 1.0 Å, P₂ at 2.6 Å", "Zn ends, before relaxing and in one cell of its face, in Zn, Zn at 2.4 Å"], "other_endings": [], "bonding": "shortest distance across 2.46 Å (Zn–P, the film's atom first); contacts within 1.17 times their covalent radii and 0.7 Å of both atoms' shortest: Zn–P 1.8 per nm² at 2.46 Å, Zn–Cs 14.2 per nm² at 3.47–4.23 Å", "structure": {"cell_A": [[6.86, 0.0, 0.0], [-0.393, 16.463, 0.0], [0.0, 0.0, 48.0]], "symbols": "Cs P Cs P P P P Cs P Cs Cs P Cs P P P P Cs P Cs Cs P Cs P P P P Cs P Cs Cs P Cs P P P P Cs P Cs Cs P Cs P P P P Cs P Cs Cs P Cs P P P P Cs P Cs Cs P Cs P P P P Cs P Cs Cs P Cs P P P P Cs P Cs Zn Zn Zn Zn Zn Zn Zn Zn Zn Zn Zn Zn Zn Zn Zn Zn Zn Zn Zn Zn Zn Zn Zn Zn Zn Zn Zn Zn Zn Zn Zn Zn Zn Zn Zn Zn Zn Zn Zn Zn Zn Zn Zn Zn Zn Zn Zn Zn Zn Zn Zn Zn Zn Zn Zn Zn Zn Zn Zn Zn Zn Zn Zn Zn Zn Zn Zn Zn Zn Zn Zn Zn Zn Zn Zn Zn Zn Zn Zn Zn Zn Zn Zn Zn Zn Zn Zn Zn Zn Zn Zn Zn Zn Zn Zn", "substrate_atoms": 80, "positions_from_the_learned_potential_A": [[3.48, 2.45, 6.6], [0.0, 1.28, 6.74], [5.48, 6.58, 6.99], [2.0, 7.98, 7.59], [-0.02, 3.25, 7.57], [4.33, 0.21, 9.23], [5.6, 3.7, 9.28], [2.17, 5.14, 10.0], [4.32, 2.18, 10.1], [0.84, 0.96, 10.25], [0.36, 7.94, 12.86], [3.72, 6.71, 12.98], [5.88, 3.72, 13.09], [2.45, 5.16, 13.75], [0.49, 0.43, 13.87], [1.18, 5.59, 15.43], [6.07, 0.85, 15.55], [2.64, 2.3, 16.21], [1.18, 7.54, 16.32], [4.54, 6.3, 16.44], [0.75, 5.09, 19.08], [4.11, 3.86, 19.21], [6.27, 0.87, 19.32], [2.84, 2.31, 19.98], [4.11, 5.81, 20.1], [1.57, 2.74, 21.66], [2.84, 6.24, 21.78], [6.27, 7.68, 22.44], [1.57, 4.69, 22.55], [4.93, 3.45, 22.67], [1.12, 2.22, 25.31], [4.5, 0.98, 25.39], [3.17, 6.23, 25.64], [6.65, 7.69, 26.2], [4.49, 2.9, 26.33], [5.47, 8.13, 27.94], [3.24, 3.31, 28.01], [6.61, 4.79, 28.78], [1.99, 1.73, 28.76], [5.42, 0.5, 28.87], [-0.14, 10.68, 6.6], [3.23, 9.51, 6.74], [1.85, 14.81, 6.99], [5.24, 16.21, 7.59], [3.21, 11.48, 7.57], [0.7, 8.44, 9.23], [1.97, 11.93, 9.28], [5.41, 13.37, 10.0], [0.7, 10.41, 10.1], [4.07, 9.19, 10.25], [3.59, 16.18, 12.86], [0.09, 14.94, 12.98], [2.25, 11.95, 13.09], [5.68, 13.39, 13.75], [3.72, 8.66, 13.87], [4.41, 13.82, 15.43], [2.45, 9.09, 15.55], [5.88, 10.53, 16.21], [4.41, 15.77, 16.32], [0.91, 14.53, 16.44], [3.99, 13.33, 19.08], [0.49, 12.09, 19.21], [2.64, 9.1, 19.32], [6.07, 10.54, 19.98], [0.49, 14.04, 20.1], [4.8, 10.97, 21.66], [6.07, 14.47, 21.78], [2.64, 15.91, 22.44], [4.8, 12.92, 22.55], [1.3, 11.69, 22.67], [4.52, 10.46, 25.33], [1.02, 9.21, 25.36], [6.32, 14.45, 25.58], [2.86, 15.89, 26.15], [1.08, 11.16, 26.25], [1.62, 16.26, 27.85], [-0.19, 11.65, 27.9], [3.11, 13.05, 28.79], [5.55, 10.09, 28.84], [2.04, 8.78, 28.85], [-0.02, 12.8, 41.4], [0.37, 11.38, 39.01], [-0.05, 12.79, 36.71], [0.34, 11.36, 34.37], [-0.05, 12.78, 31.92], [1.82, 11.07, 41.4], [2.21, 9.64, 39.01], [1.8, 11.06, 36.71], [2.2, 9.65, 34.42], [1.78, 11.05, 32.05], [0.64, 15.4, 41.4], [1.03, 13.97, 39.01], [0.61, 15.39, 36.71], [1.02, 13.97, 34.41], [0.64, 15.4, 31.93], [2.48, 13.67, 41.4], [2.87, 12.24, 39.01], [2.46, 13.66, 36.71], [2.87, 12.23, 34.43], [2.47, 13.66, 32.18], [4.33, 11.94, 41.4], [4.72, 10.51, 39.01], [4.3, 11.93, 36.71], [4.74, 10.52, 34.42], [4.36, 11.89, 32.13], [6.7, 3.27, 41.4], [0.23, 1.84, 39.01], [6.68, 3.26, 36.71], [0.26, 1.86, 34.46], [6.76, 3.22, 32.12], [1.69, 1.54, 41.4], [2.08, 0.11, 39.01], [1.66, 1.53, 36.71], [2.07, 0.13, 34.37], [1.76, 1.57, 31.25], [3.14, 16.27, 41.4], [3.53, 14.84, 39.01], [3.12, 16.26, 36.71], [3.54, 14.85, 34.43], [3.12, 16.3, 32.08], [4.99, 14.54, 41.4], [5.38, 13.11, 39.01], [4.96, 14.53, 36.71], [5.4, 13.11, 34.39], [4.98, 14.55, 32.07], [0.5, 5.87, 41.4], [0.89, 4.44, 39.01], [0.48, 5.86, 36.71], [0.91, 4.44, 34.41], [0.51, 5.9, 32.13], [2.35, 4.14, 41.4], [2.74, 2.71, 39.01], [2.32, 4.13, 36.71], [2.73, 2.69, 34.38], [2.35, 4.12, 32.0], [4.19, 2.41, 41.4], [4.59, 0.98, 39.01], [4.17, 2.39, 36.71], [4.57, 0.98, 34.42], [4.2, 2.4, 32.04], [6.04, 0.67, 41.4], [6.04, 15.71, 39.01], [6.02, 0.66, 36.71], [6.06, 15.71, 34.41], [6.13, 0.71, 32.21], [1.16, 8.47, 41.4], [1.55, 7.04, 39.01], [1.14, 8.46, 36.71], [1.56, 7.05, 34.43], [1.08, 8.52, 32.19], [3.01, 6.74, 41.4], [3.4, 5.31, 39.01], [2.98, 6.73, 36.71], [3.41, 5.31, 34.4], [2.98, 6.73, 32.05], [4.86, 5.01, 41.4], [5.25, 3.58, 39.01], [4.83, 4.99, 36.71], [5.25, 3.57, 34.42], [4.86, 5.0, 32.1], [3.67, 9.34, 41.4], [4.06, 7.91, 39.01], [3.64, 9.33, 36.71], [4.07, 7.92, 34.42], [3.68, 9.35, 32.14], [5.52, 7.61, 41.4], [5.91, 6.18, 39.01], [5.49, 7.59, 36.71], [5.91, 6.19, 34.42], [5.48, 7.6, 31.92], [6.18, 10.21, 41.4], [6.57, 8.78, 39.01], [6.15, 10.19, 36.71], [6.54, 8.79, 34.43], [6.12, 10.17, 31.27]], "relaxed_positions_A": [[3.48, 2.45, 6.6], [0.0, 1.28, 6.74], [5.48, 6.58, 6.99], [2.0, 7.98, 7.59], [-0.02, 3.25, 7.57], [4.33, 0.21, 9.23], [5.6, 3.7, 9.28], [2.17, 5.14, 10.0], [4.32, 2.18, 10.1], [0.84, 0.96, 10.25], [0.36, 7.94, 12.86], [3.72, 6.71, 12.98], [5.88, 3.72, 13.09], [2.45, 5.16, 13.75], [0.49, 0.43, 13.87], [1.18, 5.59, 15.43], [6.07, 0.85, 15.55], [2.64, 2.3, 16.21], [1.18, 7.54, 16.32], [4.54, 6.3, 16.44], [0.75, 5.09, 19.08], [4.11, 3.86, 19.21], [6.27, 0.87, 19.32], [2.84, 2.31, 19.98], [4.11, 5.81, 20.1], [1.57, 2.74, 21.66], [2.84, 6.24, 21.78], [6.27, 7.68, 22.44], [1.57, 4.69, 22.55], [4.93, 3.45, 22.67], [1.11, 2.23, 25.33], [4.49, 0.98, 25.42], [3.17, 6.22, 25.59], [6.63, 7.68, 26.21], [4.41, 2.92, 26.32], [5.48, 8.11, 27.99], [3.27, 3.29, 28.11], [6.6, 4.77, 28.7], [1.88, 1.75, 28.71], [5.36, 0.49, 28.79], [-0.14, 10.68, 6.6], [3.23, 9.51, 6.74], [1.85, 14.81, 6.99], [5.24, 16.21, 7.59], [3.21, 11.48, 7.57], [0.7, 8.44, 9.23], [1.97, 11.93, 9.28], [5.41, 13.37, 10.0], [0.7, 10.41, 10.1], [4.07, 9.19, 10.25], [3.59, 16.18, 12.86], [0.09, 14.94, 12.98], [2.25, 11.95, 13.09], [5.68, 13.39, 13.75], [3.72, 8.66, 13.87], [4.41, 13.82, 15.43], [2.45, 9.09, 15.55], [5.88, 10.53, 16.21], [4.41, 15.77, 16.32], [0.91, 14.53, 16.44], [3.99, 13.33, 19.08], [0.49, 12.09, 19.21], [2.64, 9.1, 19.32], [6.07, 10.54, 19.98], [0.49, 14.04, 20.1], [4.8, 10.97, 21.66], [6.07, 14.47, 21.78], [2.64, 15.91, 22.44], [4.8, 12.92, 22.55], [1.3, 11.69, 22.67], [4.53, 10.46, 25.35], [1.01, 9.21, 25.36], [6.29, 14.45, 25.54], [2.77, 15.9, 26.12], [1.06, 11.17, 26.23], [1.64, 16.21, 27.92], [-0.13, 11.66, 27.95], [3.15, 13.04, 28.7], [5.51, 10.11, 28.81], [2.01, 8.8, 28.78], [-0.03, 12.82, 41.49], [0.36, 11.39, 39.1], [-0.05, 12.81, 36.79], [0.34, 11.37, 34.43], [-0.02, 12.79, 31.87], [1.82, 11.08, 41.49], [2.21, 9.66, 39.1], [1.79, 11.07, 36.79], [2.17, 9.65, 34.44], [1.78, 11.06, 32.02], [0.63, 15.42, 41.49], [1.02, 13.99, 39.1], [0.61, 15.4, 36.79], [1.01, 13.98, 34.46], [0.67, 15.42, 31.86], [2.48, 13.68, 41.49], [2.87, 12.25, 39.1], [2.45, 13.67, 36.79], [2.86, 12.24, 34.47], [2.5, 13.67, 32.14], [4.33, 11.95, 41.49], [4.72, 10.52, 39.1], [4.3, 11.94, 36.79], [4.71, 10.51, 34.47], [4.37, 11.89, 32.1], [6.7, 3.29, 41.49], [0.23, 1.86, 39.1], [6.67, 3.27, 36.79], [0.23, 1.84, 34.5], [6.79, 3.23, 32.09], [1.68, 1.55, 41.49], [2.08, 0.12, 39.1], [1.66, 1.54, 36.79], [2.06, 0.12, 34.43], [1.78, 1.56, 31.16], [3.14, 16.28, 41.49], [3.53, 14.85, 39.1], [3.12, 16.27, 36.79], [3.52, 14.85, 34.48], [3.14, 16.32, 32.05], [4.99, 14.55, 41.49], [5.38, 13.12, 39.1], [4.96, 14.54, 36.79], [5.38, 13.11, 34.43], [5.01, 14.56, 32.05], [0.5, 5.89, 41.49], [0.89, 4.46, 39.1], [0.47, 5.87, 36.79], [0.89, 4.43, 34.46], [0.52, 5.9, 32.1], [2.35, 4.15, 41.49], [2.74, 2.72, 39.1], [2.32, 4.14, 36.79], [2.72, 2.7, 34.42], [2.38, 4.14, 31.93], [4.19, 2.42, 41.49], [4.58, 0.99, 39.1], [4.17, 2.41, 36.79], [4.55, 0.98, 34.44], [4.22, 2.41, 31.99], [6.04, 0.69, 41.49], [6.04, 15.72, 39.1], [6.01, 0.67, 36.79], [6.04, 15.71, 34.45], [6.16, 0.71, 32.16], [1.16, 8.49, 41.49], [1.55, 7.06, 39.1], [1.13, 8.47, 36.79], [1.54, 7.04, 34.47], [1.09, 8.52, 32.16], [3.01, 6.75, 41.49], [3.4, 5.32, 39.1], [2.98, 6.74, 36.79], [3.39, 5.31, 34.43], [3.01, 6.75, 32.03], [4.85, 5.02, 41.49], [5.24, 3.59, 39.1], [4.83, 5.01, 36.79], [5.23, 3.57, 34.46], [4.89, 5.0, 32.08], [3.67, 9.35, 41.49], [4.06, 7.92, 39.1], [3.64, 9.34, 36.79], [4.05, 7.92, 34.46], [3.7, 9.35, 32.12], [5.51, 7.62, 41.49], [5.9, 6.19, 39.1], [5.49, 7.61, 36.79], [5.89, 6.18, 34.49], [5.51, 7.61, 31.85], [6.17, 10.22, 41.49], [6.56, 8.79, 39.1], [6.15, 10.21, 36.79], [6.53, 8.78, 34.47], [6.13, 10.18, 31.19]], "largest_force_eV_per_A": 0.056}, "notes_on_the_results": {"known_limit": "Against measurements of liquid metals on crystals with a gap, this method's works of separation did worse than predicting no change. They are those of ideal, clean faces, and can be many times the measured ones, above all on diamond, SiC and nitrides. Our DFT code often warns that a k-mesh, which is shifted off Γ, lacks the crystal's symmetry. For 107 bulk crystals with that warning, the HSE06 gaps were within 0.1 eV of VASP's. Its effect on the slabs is untested. "}, "run_times": ["structure search with the learned potential PET-MAD and D3 (175 atoms): 227 s on 16 vCPUs (AMD EPYC).", "r²SCAN+rVV10 potentials and edges of a bulk crystal in our DFT code (10 atoms): 7 s on 16 vCPUs (AMD EPYC).", "HSE06 band edges of a bulk crystal in our DFT code (10 atoms): 12 s on 16 vCPUs (Intel Xeon).", "r²SCAN+rVV10 relaxation of a slab in our DFT code, 3 runs (80 to 175 atoms): 89 to 761 s each on 16 vCPUs (Intel Xeon).", "r²SCAN+rVV10 single point of a slab in our DFT code (175 atoms): 357 s on 60 vCPUs (Intel Xeon).", "r²SCAN+rVV10 single point of a slab in our DFT code, 2 runs (80 to 95 atoms): 136 to 154 s each on 16 vCPUs (Intel Xeon)."]}